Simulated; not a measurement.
{"formula": "Mn11Si5", "space_group": "Pm-3m", "property": "plasma frequency and Fermi velocity", "method": {"name": "r²SCAN", "program": "The DFT code and BoltzTraP2 26.3.1", "known_error": "In our tests on 28 metals, its plasma frequencies missed the measured ones by 13% in the median and were mostly too high, most of all in the magnets Fe and FeSn, at 1.7 and 2.6 times the measured."}, "notes": ["BoltzTraP2 interpolated the bands from 728 irreducible k-points. The sums over the Fermi surface are at 300 K, without spin–orbit coupling. The plasma frequency is Drude's, unscreened. All electrons are taken to have one mean free path λ, which isn't calculated. Correlations that make electrons heavier are left out.", "These are the figures of the magnetic order that is given, and can change much with that order.", "The remaining notes are on the crystal's structure and ground state.", "r²SCAN can give a metal moments that are too large, or that the real one lacks, and can choose the wrong order.", "r²SCAN's large moments on Mn made several metals' volumes over 5% too large in our tests."], "structure": {"cell": {"a": 5.622}, "sites": [["Mn", "3c", 0, 0.5, 0.5], ["Mn", "8g", 0.2461, 0.2461, 0.2461], ["Si", "1a", 0, 0, 0], ["Si", "1b", 0.5, 0.5, 0.5], ["Si", "3d", 0.5, 0, 0]], "relaxed_in": "r²SCAN", "starting_structure": "a guess, made by putting other elements into another crystal's structure, and relaxing or resizing it with learned potentials"}, "values": {"plasma_frequency_eV": 2.27, "rms_fermi_velocity_1e5_m_per_s": 2.04, "resistivity_times_mean_free_path_1e-16_ohm_m2": 21.5, "spin_polarisation_of_current_percent": 100}, "ground_state": {"method": "r²SCAN", "program": "dft", "energy_above_hull_meV_per_atom": 129, "magnetic_order": "ferrimagnetic"}, "notes_on_the_results": {"notes": ["The mean plasma frequency is 2.27 eV for the majority spin and 0.03 eV for the minority spin, which add in squares. In these sums the two spins have 0.53 and 0.00 states per eV and atom. With one relaxation time, the current's spin polarisation is 100%, in favour of the majority spin."]}, "run_times": {"this_property": ["r²SCAN single point with band energies, 10 runs (16 atoms, 500 k-points, spin-polarised): from 9 s (bands at 28 k-points) to 42 s (bands at 330 k-points) on 16 vCPUs (AMD EPYC), summing to 4.9 min.", "BoltzTraP2, band interpolation and Boltzmann transport, 5 runs (16 atoms): from 4 s (16 bands, 28 irreducible k-points) to 14 s (17 bands, 728 irreducible k-points) on 4 vCPUs (Intel Xeon), summing to 35 s.", "Together these used 81 vCPU-minutes."]}}